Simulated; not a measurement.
{"material": "F-43m InSb(110) on Cc Cu₂SnS₃(010)", "family": "junctions of semiconductors and insulators", "design": {"substrate": "Cu2SnS3", "film": "InSb", "fit": 1}, "method": "One abrupt interface between two stoichiometric slabs in vacuum, at 0 K, with the film strained to the substrate. Indices are on the axes of each space group's standard setting. Each crystal was relaxed beforehand in r²SCAN+rVV10 in VASP. The learned potential PET-MAD ranked its faces and endings, and with D3 chose the arrangement, and but for magnetic metals and some other magnets set the film's thinning and inner displacements and each slab's far face, which DFT holds as they are. r²SCAN+rVV10 in our DFT code (PAW, 480 eV, dipole correction) relaxed up to 6 Å on each side of the interface, and the same atoms of each slab alone, for up to three pairs of endings. The values are those of the pair with the highest work of separation less the cost of its two cuts, which is the potential's less what the bare slabs gain in DFT. Band edges are those of the unstrained bulk crystals in HSE06, plus any spin–orbit shift from r²SCAN in VASP, lined up by the atoms' potentials in each slab's middle, and followed to the interface along any field there.", "check_against_measurements": {"summary": "The valence offsets were compared with published measurements on 103 pairs, whatever face was measured, and the conduction offsets on 40, many of them derived from measured gaps. They were 0.91 and 0.93 eV off (root mean square). Half of the valence offsets were within 0.38 eV, but 19 missed by over 1 eV, and the worst by 3.9 eV. Sorted afterwards, those with a face that is said to be made neutral by a partly filled plane, or with a warning of a field, did no better than predicting no change, and those with a gap of over 6 eV were about 1.2 eV off. The work and the dipole are unchecked. About a fifth of the library was added after this comparison: most of its magnets, ordered alloys and semimetals, every crystal of over 24 atoms, and those with Pr, Nd or a noble gas.", "properties": {"valence offset": {"bar": "missed, with a mean error in a change of 0.92 eV, against a bar of 0.35 and 1.76 for predicting no change", "least_change_taken_as_resolved": "0.95 eV"}, "conduction offset": {"bar": "missed, with a mean error in a change of 0.70 eV, against a bar of 0.35 and 1.42 for predicting no change", "least_change_taken_as_resolved": "0.95 eV"}}}, "known_limit": "Our DFT code often warns that a k-mesh, which is shifted off Γ, lacks the crystal's symmetry. For 107 bulk crystals with that warning, the HSE06 gaps were within 0.1 eV of VASP's. Its effect on the slabs is untested.", "warnings": ["Nothing tests how far the two crystals would react in time, or whether this interface could be grown. Other faces, endings or oxygen contents can give very different values."], "caution": "Some of these results are doubtful; see the notes after them.", "substrate": {"formula": "Cu2SnS3", "space_group": "Cc", "lattice_lengths_A": [6.613, 11.466, 6.634], "face": "(010)", "cells_in_the_ending": 1, "outer_planes_before_relaxing": "CuSnS₂, Cu₂S₂ at 1.9 Å", "on_the_relaxed_bare_face": "each element's outermost atom lies at a depth of 0.0 Å for S, 0.7 Å for Cu and 0.8 Å for Sn", "hse06_gap_eV": 0.6, "r2scan_rvv10_gap_without_spin_orbit_coupling_eV": 0.04, "spin_orbit_coupling_included": true, "bare_ionisation_energy_eV": 5.6, "bare_electron_affinity_eV": 5.0}, "film": {"formula": "InSb", "space_group": "F-43m", "lattice_lengths_A": [6.528, 6.528, 6.528], "face": "(110)", "cells_in_the_ending": 1, "outer_planes_before_relaxing": "InSb, InSb at 2.3 Å", "on_the_relaxed_bare_face": "each element's outermost atom lies at a depth of 0.0 Å for Sb and 0.9 Å for In", "note": "The lattice lengths are the unstrained crystal's, and the bare levels the strained film's.", "hse06_gap_eV": 0.09, "r2scan_rvv10_gap_without_spin_orbit_coupling_eV": 0.09, "spin_orbit_coupling_included": true, "bare_ionisation_energy_eV": 4.45, "bare_electron_affinity_eV": 4.36}, "fit": "3 cells of InSb(110) on 2 of Cu₂SnS₃(010), with [1-1-2] along [101], in 82.7 Å² and 156 atoms; the film is strained by −4.2% and −4.6% in the plane and +3.7% along its normal", "values": {"valence_offset_eV": 0.25, "conduction_offset_eV": -0.27, "work_of_separation_J_per_m2": 0.71, "shortest_distance_across_A": 2.51, "interface_dipole_eV": -0.91, "alignment": "straddling (type I), with the lower conduction edge in InSb and the higher valence edge in InSb"}, "standard_errors": {"valence_offset_eV": 0.2, "conduction_offset_eV": 0.2, "interface_dipole_eV": 0.2}, "definitions": {"valence_offset_eV": "The film's valence edge less the substrate's.", "conduction_offset_eV": "The film's conduction edge less the substrate's.", "work_of_separation_J_per_m2": "The energy to part the interface into two relaxed slabs, with the film still strained.", "shortest_distance_across_A": "The shortest distance between an atom of the substrate and one of the film.", "interface_dipole_eV": "How far joining raises the film's levels against the substrate's, from where a common vacuum level puts them.", "standard_errors": "Rough allowances for tied endings, a field in a slab, charge in r²SCAN's bands or a semimetal's gap on the k-mesh. They aren't statistical, and leave out the method's own error."}, "search": ["the learned potential PET-MAD, with D3's dispersion, relaxed 32 placings of 2 pairs of endings, and has a work of separation of 0.74 J/m² for this one", "Cu₂SnS₃ ends, before relaxing and in one cell of its face, in CuSnS₂, Cu₂S₂ at 1.9 Å", "InSb ends, before relaxing and in one cell of its face, in InSb, InSb at 2.3 Å"], "other_endings": ["in the same DFT with Cu₂SnS₃ ending in CuS, CuSnS₂ at 2.0 Å (the cut goes through a plane of Cu₂S₂, and leaves it partly filled, with CuS), which ranks 0.13 J/m² behind: valence offset +0.90 eV, conduction offset +0.39 eV, dipole −0.45 eV and work of separation 0.59 J/m², with a bare ionisation energy of 5.80 eV for Cu₂SnS₃ and Sb–Cu nearest across (its joined cell's furthest atom, of In, moved 0.67 Å; less sure, for charge in r²SCAN's own bands)"], "bonding": "shortest distance across 2.51 Å (In–S, the film's atom first); contacts within 1.17 times their covalent radii and 0.7 Å of both atoms' shortest: In–S 2.4 per nm² at 2.51–2.65 Å, Sb–S 2.4 per nm² at 2.52–2.57 Å, Sb–Cu 1.2 per nm² at 2.75 Å, In–Sn 1.2 per nm² at 2.85 Å, In–Cu 2.4 per nm² at 3.02–3.05 Å", "structure": {"cell_A": [[-4.388, 6.25, 0.0], [-8.837, -6.25, 0.0], [0.0, 0.0, 60.48]], "symbols": "Cu S S Sn S Cu Cu S Sn S S Cu Cu S S Sn S Cu Cu S Sn S S Cu Cu S S Sn S Cu Cu S Sn S S Cu Cu S S Sn S Cu Cu S Sn S S Cu Cu S S Sn S Cu Cu S Sn S S Cu Cu S S Sn S Cu Cu S Sn S S Cu Cu S S Sn S Cu Cu S Sn S S Cu Cu S S Sn S Cu Cu S Sn S S Cu In Sb In Sb In Sb In Sb In Sb In Sb In Sb In Sb In Sb In Sb In Sb In Sb In Sb In Sb In Sb In Sb In Sb In Sb In Sb In Sb In Sb In Sb In Sb In Sb In Sb In Sb In Sb In Sb In Sb In Sb", "substrate_atoms": 96, "positions_from_the_learned_potential_A": [[-8.49, -5.97, 8.35], [-8.68, -3.86, 7.68], [-10.97, -0.59, 7.62], [-10.73, -2.85, 8.3], [-7.78, -0.8, 9.59], [-5.5, 3.14, 9.62], [-3.36, -0.04, 9.62], [-3.37, 2.29, 9.82], [-13.15, -0.06, 11.5], [-8.86, -3.8, 11.55], [-10.86, -0.77, 11.61], [-11.06, -3.06, 11.6], [-3.33, 0.07, 13.51], [-3.13, 2.35, 13.54], [-7.75, -0.66, 13.61], [-5.42, 3.09, 13.64], [-11.05, -0.79, 15.31], [-10.98, -3.07, 15.42], [-6.56, 0.06, 15.45], [-8.86, -3.91, 15.57], [-9.84, -0.04, 17.24], [-3.33, 2.46, 17.27], [-7.55, -0.77, 17.33], [-7.75, -3.05, 17.37], [-8.86, -6.18, 19.24], [-8.66, -3.9, 19.28], [-11.05, -0.66, 19.34], [-10.95, -3.16, 19.37], [-7.75, -0.79, 21.04], [-5.45, 3.18, 21.16], [-3.25, 0.06, 21.19], [-3.33, 2.34, 21.3], [-13.14, -0.04, 22.97], [-8.86, -3.79, 23.0], [-10.85, -0.77, 23.06], [-11.05, -3.05, 23.1], [-3.27, 0.1, 24.94], [-3.09, 2.37, 25.03], [-7.8, -0.66, 25.05], [-5.38, 3.09, 25.07], [-11.01, -0.74, 26.87], [-10.94, -3.01, 26.9], [-6.52, 0.09, 26.84], [-8.87, -3.95, 27.05], [-9.93, -0.21, 29.01], [-3.53, 2.51, 28.58], [-7.47, -0.73, 28.78], [-7.41, -3.02, 28.5], [-6.26, 0.28, 8.35], [-6.45, 2.39, 7.68], [-4.36, -0.59, 7.62], [-4.12, -2.85, 8.3], [-1.16, -0.8, 9.59], [-7.73, -3.11, 9.62], [-9.97, -0.04, 9.62], [-9.98, 2.29, 9.82], [-6.54, -0.06, 11.5], [-6.63, 2.45, 11.55], [-4.25, -0.77, 11.61], [-4.45, -3.06, 11.6], [-9.94, 0.07, 13.51], [-9.74, 2.35, 13.54], [-1.13, -0.66, 13.61], [-7.64, -3.16, 13.64], [-4.44, -0.79, 15.31], [-4.37, -3.07, 15.42], [-8.78, -6.19, 15.45], [-6.64, 2.34, 15.57], [-3.22, -0.04, 17.24], [-5.55, -3.79, 17.27], [-5.32, 5.48, 17.33], [-5.52, 3.2, 17.37], [-6.64, 0.07, 19.24], [-6.44, 2.35, 19.28], [-4.44, -0.66, 19.34], [-8.72, 3.09, 19.37], [-1.14, -0.79, 21.04], [-7.67, -3.07, 21.16], [-9.87, 0.06, 21.19], [-5.55, -3.91, 21.3], [-6.53, -0.04, 22.97], [-6.63, 2.46, 23.0], [-4.24, -0.77, 23.06], [-4.44, -3.05, 23.1], [-9.98, 0.05, 25.0], [-9.79, 2.32, 24.96], [-1.11, -0.65, 25.08], [-7.66, -3.16, 25.11], [-4.45, -0.78, 26.65], [-4.44, -3.03, 26.81], [-13.17, -0.02, 27.0], [-6.73, 2.35, 26.91], [-3.96, -0.02, 28.94], [-9.72, 2.31, 28.71], [-1.38, -0.47, 28.81], [-5.41, 3.7, 28.13], [-4.2, 0.9, 52.01], [-6.41, -0.53, 52.86], [-6.41, 4.59, 50.24], [-4.21, 2.9, 50.1], [-4.21, 1.38, 47.77], [-6.42, -0.28, 47.77], [-6.41, 4.51, 45.37], [-4.2, 2.85, 45.37], [-4.21, 1.38, 42.98], [-6.42, -0.28, 42.98], [-6.41, 4.51, 40.58], [-4.2, 2.85, 40.58], [-4.21, 1.38, 38.19], [-6.42, -0.28, 38.19], [-6.41, 4.51, 35.8], [-4.2, 2.85, 35.8], [-4.12, 1.32, 33.39], [-6.46, -0.16, 33.44], [-6.25, 4.47, 30.93], [-3.95, 2.95, 31.03], [-8.63, -5.35, 52.01], [-2.0, -0.53, 52.86], [-10.84, -1.66, 50.24], [-8.64, -3.35, 50.1], [-8.64, -4.87, 47.77], [-2.01, -0.28, 47.77], [-10.84, -1.74, 45.37], [-8.63, -3.4, 45.37], [-8.64, -4.87, 42.98], [-2.01, -0.28, 42.98], [-10.84, -1.74, 40.58], [-8.63, -3.4, 40.58], [-8.64, -4.87, 38.19], [-2.01, -0.28, 38.19], [-10.84, -1.74, 35.8], [-8.63, -3.4, 35.8], [-8.67, -4.78, 33.36], [-1.94, -0.37, 33.37], [-10.52, -1.72, 31.35], [-8.72, -3.76, 30.79], [-8.61, 0.9, 52.01], [-10.82, -0.53, 52.86], [-6.43, -1.66, 50.24], [-8.62, 2.9, 50.1], [-8.62, 1.38, 47.77], [-10.83, -0.28, 47.77], [-6.43, -1.74, 45.37], [-8.61, 2.85, 45.37], [-8.62, 1.38, 42.98], [-10.83, -0.28, 42.98], [-6.43, -1.74, 40.58], [-8.61, 2.85, 40.58], [-8.62, 1.38, 38.19], [-10.83, -0.28, 38.19], [-6.43, -1.74, 35.8], [-8.61, 2.85, 35.8], [-8.63, 1.55, 33.31], [-10.81, -0.13, 33.56], [-6.88, -1.72, 31.17], [-4.39, -3.09, 30.92]], "relaxed_positions_A": [[-8.49, -5.97, 8.35], [-8.68, -3.86, 7.68], [-10.97, -0.59, 7.62], [-10.73, -2.85, 8.3], [-7.78, -0.8, 9.59], [-5.5, 3.14, 9.62], [-3.36, -0.04, 9.62], [-3.37, 2.29, 9.82], [-13.15, -0.06, 11.5], [-8.86, -3.8, 11.55], [-10.86, -0.77, 11.61], [-11.06, -3.06, 11.6], [-3.33, 0.07, 13.51], [-3.13, 2.35, 13.54], [-7.75, -0.66, 13.61], [-5.42, 3.09, 13.64], [-11.05, -0.79, 15.31], [-10.98, -3.07, 15.42], [-6.56, 0.06, 15.45], [-8.86, -3.91, 15.57], [-9.84, -0.04, 17.24], [-3.33, 2.46, 17.27], [-7.55, -0.77, 17.33], [-7.75, -3.05, 17.37], [-8.86, -6.18, 19.24], [-8.66, -3.9, 19.28], [-11.05, -0.66, 19.34], [-10.95, -3.16, 19.37], [-7.75, -0.79, 21.04], [-5.45, 3.18, 21.16], [-3.25, 0.06, 21.19], [-3.33, 2.34, 21.3], [-13.14, -0.04, 22.97], [-8.86, -3.79, 23.0], [-10.85, -0.77, 23.06], [-11.05, -3.05, 23.1], [-3.26, 0.09, 24.96], [-3.08, 2.36, 25.04], [-7.79, -0.66, 25.07], [-5.38, 3.08, 25.07], [-11.02, -0.73, 26.87], [-10.95, -3.01, 26.9], [-6.52, 0.1, 26.85], [-8.86, -3.95, 27.04], [-9.93, -0.2, 28.98], [-3.51, 2.55, 28.64], [-7.47, -0.74, 28.8], [-7.4, -3.03, 28.48], [-6.26, 0.28, 8.35], [-6.45, 2.39, 7.68], [-4.36, -0.59, 7.62], [-4.12, -2.85, 8.3], [-1.16, -0.8, 9.59], [-7.73, -3.11, 9.62], [-9.97, -0.04, 9.62], [-9.98, 2.29, 9.82], [-6.54, -0.06, 11.5], [-6.63, 2.45, 11.55], [-4.25, -0.77, 11.61], [-4.45, -3.06, 11.6], [-9.94, 0.07, 13.51], [-9.74, 2.35, 13.54], [-1.13, -0.66, 13.61], [-7.64, -3.16, 13.64], [-4.44, -0.79, 15.31], [-4.37, -3.07, 15.42], [-8.78, -6.19, 15.45], [-6.64, 2.34, 15.57], [-3.22, -0.04, 17.24], [-5.55, -3.79, 17.27], [-5.32, 5.48, 17.33], [-5.52, 3.2, 17.37], [-6.64, 0.07, 19.24], [-6.44, 2.35, 19.28], [-4.44, -0.66, 19.34], [-8.72, 3.09, 19.37], [-1.14, -0.79, 21.04], [-7.67, -3.07, 21.16], [-9.87, 0.06, 21.19], [-5.55, -3.91, 21.3], [-6.53, -0.04, 22.97], [-6.63, 2.46, 23.0], [-4.24, -0.77, 23.06], [-4.44, -3.05, 23.1], [-9.97, 0.05, 25.0], [-9.78, 2.31, 24.97], [-1.11, -0.66, 25.08], [-7.66, -3.16, 25.1], [-4.45, -0.79, 26.66], [-4.47, -3.04, 26.81], [-13.19, -0.02, 27.0], [-6.73, 2.36, 26.92], [-3.98, 0.0, 28.94], [-9.72, 2.31, 28.72], [-1.38, -0.45, 28.83], [-5.39, 3.73, 28.1], [-4.19, 0.91, 52.03], [-6.4, -0.52, 52.88], [-6.4, 4.6, 50.26], [-4.19, 2.91, 50.12], [-4.2, 1.39, 47.79], [-6.41, -0.27, 47.79], [-6.39, 4.52, 45.39], [-4.19, 2.86, 45.39], [-4.2, 1.39, 43.0], [-6.41, -0.27, 43.0], [-6.39, 4.52, 40.6], [-4.19, 2.86, 40.6], [-4.2, 1.39, 38.21], [-6.41, -0.27, 38.21], [-6.39, 4.52, 35.82], [-4.19, 2.86, 35.82], [-4.11, 1.3, 33.42], [-6.46, -0.16, 33.46], [-6.25, 4.46, 30.9], [-3.94, 2.97, 31.09], [-8.62, -5.34, 52.03], [-1.99, -0.52, 52.88], [-10.83, -1.65, 50.26], [-8.62, -3.34, 50.12], [-8.63, -4.86, 47.79], [-2.0, -0.27, 47.79], [-10.82, -1.73, 45.39], [-8.62, -3.39, 45.39], [-8.63, -4.86, 43.0], [-2.0, -0.27, 43.0], [-10.82, -1.73, 40.6], [-8.62, -3.39, 40.6], [-8.63, -4.86, 38.21], [-2.0, -0.27, 38.21], [-10.82, -1.73, 35.82], [-8.62, -3.39, 35.82], [-8.67, -4.77, 33.37], [-1.93, -0.39, 33.38], [-10.52, -1.7, 31.33], [-8.71, -3.77, 30.78], [-8.6, 0.91, 52.03], [-10.81, -0.52, 52.88], [-6.42, -1.65, 50.26], [-8.6, 2.91, 50.12], [-8.61, 1.39, 47.79], [-10.81, -0.27, 47.79], [-6.41, -1.73, 45.39], [-8.6, 2.86, 45.39], [-8.61, 1.39, 43.0], [-10.81, -0.27, 43.0], [-6.41, -1.73, 40.6], [-8.6, 2.86, 40.6], [-8.61, 1.39, 38.21], [-10.81, -0.27, 38.21], [-6.41, -1.73, 35.82], [-8.6, 2.86, 35.82], [-8.63, 1.55, 33.34], [-10.8, -0.13, 33.58], [-6.84, -1.73, 31.18], [-4.38, -3.1, 30.95]], "largest_force_eV_per_A": 0.025}, "notes_on_the_results": {"warnings": ["r²SCAN all but closes Cu₂SnS₃'s gap, so its edges are less sure.", "r²SCAN inverts InSb's bands, at least with spin–orbit coupling, so its shifts are those of its p and s levels at Γ, which were told apart once beforehand. Its edges are less sure for that.", "In r²SCAN's narrower gaps the two crystals' bands overlap, so charge that passes between them may make the offsets too small."]}, "run_times": ["structure search with the learned potential PET-MAD and D3 (156 atoms): 469 s on 16 vCPUs (AMD EPYC).", "r²SCAN+rVV10 potentials and edges of a bulk crystal in our DFT code, 2 runs (2 to 12 atoms): 5 to 27 s each on 16 vCPUs (AMD EPYC, Intel Xeon).", "HSE06 band edges of a bulk crystal in our DFT code, 2 runs (2 to 12 atoms): 6 to 27 s each on 16 vCPUs (AMD EPYC).", "r²SCAN+rVV10 relaxation of a slab in our DFT code, 5 runs (60 to 156 atoms): 87 to 464 s each on 16 vCPUs (AMD EPYC, Intel Xeon).", "r²SCAN+rVV10 single point of a slab in our DFT code, 5 runs (60 to 156 atoms): 50 to 303 s each on 16 vCPUs (AMD EPYC, Intel Xeon)."]}